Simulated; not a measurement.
{"what": "One H atom of 5 eV hits a rearranged form of amorphous Al₂O₃ with F, along the normal, as an ion from a plasma would", "aimed_at": "point 1 of an evenly scattered sequence", "series": "Other records change one of the energy, the projectile, the angle, the aim and the surface.", "method": "Born–Oppenheimer dynamics on r²SCAN forces from plane-wave PAW DFT in VASP, at a cutoff of 400 eV, with the PAW files Al_GW, O_GW_new, H_GW and F_GW_new, the Γ point, Gaussian smearing of 0.08 eV and no dipole correction. Our script moved the atoms by velocity Verlet, with a varying time step. The slab was relaxed in r²SCAN, to forces of 0.04 eV/Å, and starts at rest, with no thermal or zero-point motion. The H arrives as a neutral atom with 5 eV far from the surface, and stands for an ion that has been neutralised on its way in. It starts spin-polarised, and the total spin is free to change. The atoms at the slab's back are on weak springs, with friction and a mass of at least 16 daltons, so that they take up the shock as a deep solid would. Atoms over 6.0 Å to the side of the first contact have a weaker friction, which takes up what would have spread sideways, unless the projectile has touched them or they're off their sites. Spin-polarised states are tried as atoms come loose. They're also tried every 70 steps while a bond is broken. From 27 fs on, up to 32 more trials come every four steps while a recoil of B, C, N, O, S, Se, Mo or W that has been torn from its bonds has no moment, or has come back with a high spin (when a lower one is tried), and up to 20 of them every ten steps while a bond is broken and there's no spin. A torn recoil counts as loose. If a trial's state is lower, and the atom or group that gains the moment is loose, that gets the difference back as motion, having been pulled back by too high a state. Otherwise the difference is lost. Whatever comes clear of the slab is taken out of the cell, and its energy is corrected for the rest of its way by calculating it and the slab apart. The run ends 60 fs after the last atom had 1 eV or was on its way out, or at a limit of time or steps. It goes on for up to 510 fs after the hardest collision while a halogen, or a projectile heavier than He, is driven in and most of the energy is potential, since it may then rebound. If a bond has changed, an atom other than H is over 2 Å from its place, or the slab has gained or lost an atom, it's then relaxed with its back held, which is a sudden quench.", "surface": "The slab was cut from a glass that the learned potential PET-MAD-S 1.6 quenched from the melt, and that r²SCAN+rVV10 relaxed to zero stress. Its lower part is held, and carries three split water molecules. That potential placed the water, and annealed the slab, and r²SCAN+rVV10 then chose among several forms. The top's F atoms took the places of the hydroxyls from four split water molecules. This is one patch of 1.1 nm² of one glass, whose sites differ from each other and from other patches'. All that, and any count in its name, describes the surface as it was first made. A further search with nothing added, on learned potentials and then in DFT, found a rearranged form, which is the start here. Its energy against the first, in eV a cell, is -1.16 in r²SCAN+rVV10, -1.45 in RPBE and -1.20 in rev-vdW-DF2. Back bonds broken: 5 Al–O and 3 Al–F. New ones: 3 Al–F and 3 Al–O. Some F has gone into the slab, down to 3.6 Å under its top cation. A real surface needn't have this form. For this impact it was repeated sideways, to 2 times the area. The cell is Al₇₂O₁₀₆F₁₆H₁₂, over 222 Å², and 11.4 Å thick. Here only 60 atoms count as its back, and the rest are free.", "known_errors": "This is one trajectory, and no yield or mean. The first collision changes smoothly with the aim and the energy, but what leaves and what damage stays can change wholly with a shift of a few tenths of an Å, as a real surface's vibrations would bring. The surface is undamaged, where one under a plasma is soon disordered. The electrons stay in their ground state, so an ion's neutralisation energy and any heating of the electrons are left out. Along the part of its path that lies no more than 1 Å outside the slab, Lindhard and Scharff's formula puts the projectile's loss to them at 1.0 eV (21% of its energy), which is only a rough guide for so slow an atom, and ignores the slab's gap, which should lessen it. The usual cells' sizes and frictions were tested with the learned potential NEP89 and a ZBL repulsion, on 780 impacts of Ar at 25 to 75 eV on 13 surfaces, against cells of about 800 to 1,500 atoms, which for the amorphous ones were wider but no deeper. The projectile's fate was the same in 97%, and the energy that it kept differed by a mean 0.4% of the impact's. Where either cell lost an atom off its top, both lost as many in about 70%. The counts of broken bonds differed by 28% of their mean. This sort of impact hasn't been checked against measurements.", "depths": "Depths count down from the host's top, which is the highest atom of its own elements in the slab at rest, outside any loose molecule, and are negative above that. Bonds are judged by distance.", "first_atoms_near_the_line_of_flight_in_r²SCAN": [{"atom": "F", "depth_Å": -0.71, "off_the_line_by_Å": 1.32, "bonded_to": "1 Al", "its_shortest_bond_Å": 1.65, "Bader_charge_e": -0.85}, {"atom": "Al", "depth_Å": 0.52, "off_the_line_by_Å": 1.45, "bonded_to": "3 O and 1 F", "its_shortest_bond_Å": 1.65, "Bader_charge_e": 2.49}, {"atom": "O", "depth_Å": 1.28, "off_the_line_by_Å": 0.58, "bonded_to": "3 Al", "its_shortest_bond_Å": 1.79, "Bader_charge_e": -1.66}, {"atom": "Al", "depth_Å": 2.06, "off_the_line_by_Å": 1.29, "bonded_to": "4 O", "its_shortest_bond_Å": 1.77, "Bader_charge_e": 2.49}], "outcome_in_r²SCAN": "The H is reflected, and keeps 3.95 eV (79.1% of its energy). Nothing else leaves within 101 fs. No bond is left broken or new.", "the_trajectory_in_r²SCAN": {"fs": 101, "steps": 143, "the_projectile's_greatest_depth_Å": 0.76, "its_closest_approaches_Å": {"Al": 1.59, "F": 1.42, "O": 0.9}, "what_came_clear": [{"what": "H", "through": "the top", "clear_after_fs": 39, "kinetic_energy_far_away_eV": 3.95, "degrees_from_the_normal": 21, "turned_by_degrees": 159, "cost_of_the_rest_of_its_way_when_taken_out_eV": 0.03}], "greatest_kinetic_energy_of_one_of_the_slab's_atoms_eV": {"Al": {"in_the_trajectory": 0.07, "from_a_head-on_collision_of_two_free_atoms": 0.69}, "O": {"in_the_trajectory": 0.16, "from_a_head-on_collision_of_two_free_atoms": 1.12}, "F": {"in_the_trajectory": 0.04, "from_a_head-on_collision_of_two_free_atoms": 0.96}}, "where_the_energy_is_at_the_end_eV": {"the_motion_of_all_that_left": 3.95, "the_motion_of_all_that_stayed": 0.52, "potential_energy": 0.43, "taken_up_by_friction": 0.07, "lost_in_changes_of_electronic_state": 0.0, "lost_by_the_total's_error": 0.02}, "some_steps": {"columns": ["fs", "the projectile's depth, Å", "its kinetic energy, eV", "its nearest atom, Å", "the slab's kinetic energy, eV", "the potential energy, eV"], "rows": [[0.3, -3.23, 5.01, "F 2.85", 0.0, -0.02], [2.3, -2.6, 5.0, "F 2.31", 0.0, -0.01], [4.4, -1.97, 4.88, "F 1.83", 0.0, 0.1], [6.4, -1.35, 4.55, "F 1.50", 0.0, 0.42], [8.6, -0.74, 4.14, "F 1.43", 0.02, 0.79], [10.8, -0.16, 3.47, "O 1.50", 0.05, 1.42], [13.6, 0.42, 2.52, "O 0.97", 0.1, 2.31], [14.8, 0.59, 2.17, "O 0.90", 0.16, 2.61], [19.1, 0.76, 3.66, "O 1.61", 0.36, 0.91], [23.7, 0.73, 3.77, "O 1.82", 0.28, 0.88], [32.5, -0.28, 3.48, "O 1.49", 0.48, 0.97], [37.2, -1.45, 3.98, "O 2.66", 0.35, 0.6], [77.2, null, null, null, 0.44, 0.54]]}}, "the_hardest_collision": {"about": "The step with the greatest force on the projectile, before anything had left. Its potential energy counts from the slab at rest and the projectile far away, and is a single point in each method on r²SCAN's structures.", "fs": 14.8, "depth_Å": 0.59, "nearest_atom": "O", "distance_Å": 0.9, "r²SCAN_force_eV_per_Å": 7.1, "the_projectile's_kinetic_energy_eV": 2.17, "potential_energy_eV": {"r²SCAN": 2.6, "r²SCAN+rVV10": 2.52, "PBEsol": 2.04, "RPBE": 2.63}, "the_methods'_spread": "0.59 eV, which is 12% of the impact's energy"}, "starting_structure": {"about": "36 atoms at and beneath the first contact, relaxed in r²SCAN. All places are in Cartesian Å, with x and y from the aim, and z from the host's top. The line of flight crosses x = y = 0 at z = 3.35.", "cell": [[10.29, 10.699, 0.0], [-10.437, 10.699, 0.0], [0.0, 0.0, 25.4]], "r²SCAN_gap_on_these_k-points_eV": 4.71, "atoms": ["F 1.31 0.20 0.71", "O 0.20 2.82 0.00", "Al 1.85 3.52 -0.03", "F 1.88 -3.05 -0.18", "Al -1.27 3.82 -0.18", "Al 0.83 1.19 -0.52", "O -3.38 0.00 -0.87", "F 4.48 -1.76 -0.88", "Al 0.64 -4.19 -0.97", "O 2.32 2.09 -1.09", "O -3.52 -3.07 -1.13", "O -0.54 -2.79 -1.28", "O -2.20 2.72 -1.27", "O -0.52 0.25 -1.28", "Al -4.17 -1.42 -1.35", "Al -2.14 0.96 -1.58", "Al -1.95 -3.92 -1.60", "Al 2.96 -2.70 -1.61", "O 1.78 -1.16 -2.01", "Al 0.00 -1.29 -2.06", "Al 3.75 2.17 -2.23", "O 4.21 0.45 -2.45", "O 1.64 -3.84 -2.53", "F 1.19 4.17 -2.94", "O -4.27 -1.19 -3.12", "Al 3.00 -0.57 -3.15", "O 3.62 -2.26 -3.32", "O -2.57 0.87 -3.34", "O -1.84 -3.98 -3.35", "O 0.15 1.45 -3.55", "O -0.71 -1.29 -3.73", "O 2.84 2.32 -3.78", "Al 1.13 2.76 -3.98", "Al -1.06 0.47 -4.27", "Al -1.14 -2.84 -4.73", "O 2.94 -0.11 -4.80"]}, "run_times": ["r²SCAN relaxation in VASP (206 atoms): 4,001 s on 32 vCPUs (AMD EPYC).", "single points of a free atom or molecule in VASP, in several spin states (r²SCAN) (1 atoms): 30 s on 16 vCPUs (AMD EPYC).", "a leg of a r²SCAN trajectory in VASP, 6 runs (207 atoms): 2,248 to 7,717 s each on 32 vCPUs (AMD EPYC, Intel Xeon).", "single points in VASP (r²SCAN, r²SCAN+rVV10, PBEsol, RPBE), 2 runs (206 to 207 atoms): 693 to 2,506 s each on 32 vCPUs (AMD EPYC, Intel Xeon).", "single points of a free atom or molecule in VASP, in several spin states (r²SCAN, r²SCAN+rVV10, PBEsol, RPBE) (1 atoms): 65 s on 16 vCPUs (AMD EPYC).", "r²SCAN single point in VASP, with Bader's charges by critic2 (206 atoms): 301 s on 32 vCPUs (AMD EPYC)."]}